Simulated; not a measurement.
{"title": "Diffusion of He through NbSi₂, as an interstitial", "series": ["He in silicides, between the sites", "Light impurities in NbSi₂, between the sites"], "method": "Plane-wave PAW DFT in VASP 6.6.1, in a neutral periodic cell of the ideal crystal, of fixed size, with no spin–orbit coupling. The supercells have no spin, though PBEsol tested the guest's main structures for a moment. The learned potentials PET-MAD-S 1.6 and PET-OMAD-S 1.0 proposed structures and shaped the optimiser's steps, and give none of the values. r²SCAN relaxed them with quicker settings: a coarse 2×2×2 k-mesh, a smearing of 0.2 eV, a cutoff of 400 eV, and softer PAW datasets, some with fewer semicore shells. Those also gave the guest's force constants, by central differences with the host held still. Its final energies are single points at 500 eV, with the recommended or harder datasets, on a 5×4×4 mesh in the coarse mesh's density (Harris's energy), extrapolated from a smearing of 0.1 eV to none. For those each structure was given any symmetry that it had within 0.1 Å, and stretched to those datasets' lattice, which was relaxed at 800 eV. r²SCAN+rVV10, PBEsol and RPBE gave single points at those structures on the coarse mesh, stretched to each one's own lattice (for r²SCAN+rVV10 only to first order, by the pressure), and take r²SCAN's correction for the mesh and its force constants. Each relaxed its own gases and elements.", "search": "Between them the potentials found 20 forms and tried 129 paths. r²SCAN's runs on those that could matter numbered 38 for single points, 6 for relaxations and 9 for searches for saddles. Each new saddle that converged was followed down to its ends. Twenty random cases were searched again, harder and from another seed but with the same potentials. They gave no path that was over 0.02 eV (1%) lower. The guest may push out a host atom that stays near, but the crystal has no other defect. In a real film, grain boundaries are often much faster than the lattice.", "definitions": "A migration barrier is the highest saddle of the lowest path found on which the guest can travel without end in those directions, over its lowest form. Directions are on the conventional cell's three axes. The diffusivity is a lone interstitial's, from harmonic transition-state theory for each hop found, summed over the crystal's network of them. It counts only the guest's own vibrations, and leaves out the host's, tunnelling, recrossing, expansion, melting and changes of phase. The theory fails where a barrier is under a few kT, and an error of 0.1 eV is 0.75 decades at 400 °C. The activation energy and D₀ are those of the tangent to ln D against 1/kT. The permeability is the interstitials' steady flux times a film's thickness, with 1 bar of each named gas on one side and no guest on the other. It assumes a dilute solution, surfaces in equilibrium with the gases, and that no compound of the guest forms, so under a reactive gas it's only a coefficient, to be scaled down to the guest's real activity. A relaxation volume is the defect's swelling of the crystal at a fixed shape: the rise in the cell's pressure times its volume, over the bulk modulus for an even scaling of the perfect crystal. A free crystal's can differ much where the crystal is anisotropic or its atoms shift under pressure, and a small one even in sign. The strain energy is roughly what the even swelling would release, and hasn't been taken off.", "known_errors": "We found no sound measurement for this sort of guest and host, so these values are unchecked. In tests, a still finer mesh moved barriers by up to 0.04 eV (3%) in eight cases, harder datasets at 600 eV by up to 0.01 eV (1%) in six, and a self-consistent density by as much in five. The fine mesh's own correction can be 0.2 eV (about 10%), so the path that the coarse one chose may not be quite the lowest. The cell's size wasn't tested. Relaxation volumes come from the coarse mesh, and were up to 12% off for five interstitials, and probably about 20% for copper's vacancy, though one doubtful test gave 50%. A hop that seemed to lie well under the highest had only one single point, which can miss its top.", "doubts": ["Some of these results are doubtful; see the notes after them."], "host": {"name": "NbSi₂", "structure": "CrSi₂ type", "space_group": "P6_222 (180)", "r²SCAN lattice constants, Å": [4.794, 4.794, 6.579], "r²SCAN bulk modulus, under a uniform stretch with no relaxation, GPa": 185, "supercell": "162 sites, about 13 Å or more from their images", "formation energy, eV per atom": {"r²SCAN": -0.53, "r²SCAN+rVV10": -0.56, "PBEsol": -0.66, "RPBE": -0.53}, "r²SCAN mean Bader charges, e": {"Nb": 0.88, "Si": -0.44}}, "traps": "In r²SCAN, the Nb vacancy binds this guest by 3.55 eV. In r²SCAN, the Si vacancy binds this guest by 3.02 eV. With vacancies in equilibrium, r²SCAN has at most about 10^-5 of the guests as interstitials at 400 °C. So a measured diffusivity would be that much lower, unless the guest moves faster with vacancies, which wasn't calculated. Such traps lower the effective diffusivity, but not the steady permeation by interstitials.", "values": {"migration barrier along [0 0 1], eV": {"static": {"r²SCAN": 0.15, "r²SCAN+rVV10": 0.13, "PBEsol": 0.19, "RPBE": 0.23}, "with zero-point energies": {"r²SCAN": 0.11, "r²SCAN+rVV10": 0.1, "PBEsol": 0.14, "RPBE": 0.18}}, "migration barrier in all three dimensions, eV": {"static": {"r²SCAN": 0.33, "r²SCAN+rVV10": 0.31, "PBEsol": 0.29, "RPBE": 0.31}, "with zero-point energies": {"r²SCAN": 0.3, "r²SCAN+rVV10": 0.28, "PBEsol": 0.25, "RPBE": 0.27}}, "agreement": "r²SCAN, r²SCAN+rVV10, PBEsol and RPBE put the lowest static barrier from 0.13 to 0.23 eV, a spread of 67% of r²SCAN's value. Only r²SCAN is at its own minimum and saddle, which may explain part of that.", "diffusivity in the fastest direction": {"direction, in r²SCAN at 400 °C": "along [0 0 1]", "log₁₀ D, with D in m²/s": {"100 °C": {"r²SCAN": -8.6, "r²SCAN+rVV10": -8.4, "PBEsol": -8.5, "RPBE": -8.9}, "400 °C": {"r²SCAN": -7.9, "r²SCAN+rVV10": -7.8, "PBEsol": -7.7, "RPBE": -7.9}, "800 °C": {"r²SCAN": -7.6, "r²SCAN+rVV10": -7.5, "PBEsol": -7.4, "RPBE": -7.6}}, "activation energy at 400 °C, eV": {"r²SCAN": 0.11, "r²SCAN+rVV10": 0.1, "PBEsol": 0.11, "RPBE": 0.14}, "log₁₀ D₀ at 400 °C, with D₀ in m²/s": {"r²SCAN": -7.0, "r²SCAN+rVV10": -7.1, "PBEsol": -6.9, "RPBE": -6.9}}, "diffusivity in the slowest direction": {"direction, in r²SCAN at 400 °C": "within the (0 0 1) plane", "log₁₀ D, with D in m²/s": {"100 °C": {"r²SCAN": -11.3, "r²SCAN+rVV10": -11.1, "PBEsol": -10.0, "RPBE": -10.3}, "400 °C": {"r²SCAN": -9.5, "r²SCAN+rVV10": -9.4, "PBEsol": -8.7, "RPBE": -8.9}, "800 °C": {"r²SCAN": -8.7, "r²SCAN+rVV10": -8.6, "PBEsol": -8.2, "RPBE": -8.3}}, "activation energy at 400 °C, eV": {"r²SCAN": 0.3, "r²SCAN+rVV10": 0.28, "PBEsol": 0.2, "RPBE": 0.22}, "log₁₀ D₀ at 400 °C, with D₀ in m²/s": {"r²SCAN": -7.2, "r²SCAN+rVV10": -7.2, "PBEsol": -7.2, "RPBE": -7.2}}, "log₁₀ of the permeability in the fastest direction, in atoms m⁻¹ s⁻¹": {"under He": {"100 °C": {"r²SCAN": -50.1, "r²SCAN+rVV10": -50.1, "PBEsol": -47.7, "RPBE": -50.9}, "400 °C": {"r²SCAN": -20.7, "r²SCAN+rVV10": -20.7, "PBEsol": -19.4, "RPBE": -21.1}, "800 °C": {"r²SCAN": -7.1, "r²SCAN+rVV10": -7.1, "PBEsol": -6.2, "RPBE": -7.3}}}}, "the lowest form, in r²SCAN": {"form": "The guest lies 1.09 Å from the nearest site, which is one of Si. Site with no atom of its own within 0.7 Å: Si (1.1 Å from the guest). An atom of Si (2.0 Å from the guest) lies off the sites, or shares one.", "guest's nearest atoms' distances, Å": {"Nb": [1.88], "Si": [1.97, 2.22, 2.23]}, "guest's Bader charge, e": -0.14, "guest's Bader volume, Å³": 4.1, "quanta of the guest's vibrations, meV": [52, 67, 96], "relaxation volume, Å³": 9.3, "strain energy of the fixed cell, eV": 0.02, "atoms around the guest (x y z from it, Å)": "Nb 1.38 -1.25 -0.25; Si -1.81 0.50 -0.61; Si 0.15 -0.52 2.16; Si 1.42 1.71 -0.23; Si 1.25 0.20 -2.42; Si 0.08 2.12 1.91; Si -1.17 -2.62 -0.25; Nb -1.13 -1.22 -2.47; Si -0.96 1.57 -2.54; Nb -2.32 0.86 1.95; Nb -1.10 2.96 -0.25; Nb 2.50 0.82 1.95"}, "the highest saddle for travel along [0 0 1], in r²SCAN": {"on a hop in which": "the guest moves 1.15 Å", "form": "The guest lies 1.74 Å from the nearest site, which is one of Si.", "guest's nearest atoms' distances, Å": {"Nb": [1.97, 1.97], "Si": [2.15, 2.15, 2.52, 2.52]}, "guest's Bader charge, e": -0.15, "guest's Bader volume, Å³": 3.9, "quanta of the guest's vibrations across the path, meV": [66, 78], "relaxation volume, Å³": 7.9, "strain energy of the fixed cell, eV": 0.02, "atoms around the guest (x y z from it, Å)": "Nb -1.49 -0.65 -1.11; Nb -0.18 1.61 1.11; Si -0.25 -1.71 1.27; Si 1.35 1.07 -1.27; Si 0.92 -2.05 -1.13; Si 2.24 0.23 1.13; Si -2.61 0.21 1.11; Si -1.49 2.16 -1.11; Nb 0.98 -0.57 3.28; Nb 0.98 -0.56 -3.28"}, "the highest saddle for travel in all three dimensions, in r²SCAN": {"on a hop in which": "the guest moves 1.36 Å", "form": "The guest lies 1.7 Å from the nearest site, which is one of Si.", "guest's nearest atoms' distances, Å": {"Si": [2.01, 2.05, 2.11, 2.38], "Nb": [2.01, 2.51]}, "guest's Bader charge, e": -0.18, "guest's Bader volume, Å³": 3.8, "quanta of the guest's vibrations across the path, meV": [65, 93], "relaxation volume, Å³": 7.7, "strain energy of the fixed cell, eV": 0.01, "atoms around the guest (x y z from it, Å)": "Si 0.85 1.52 -1.00; Nb -1.81 -0.15 -0.88; Si -0.70 -1.13 1.56; Si 0.65 -1.73 -1.02; Si 1.84 0.68 1.34; Nb -0.59 2.04 1.34; Nb 1.79 -2.20 1.31; Nb 0.61 -0.11 -3.06; Nb 3.01 -0.11 -0.88; Si -1.83 2.61 -0.88; Si -2.97 0.65 1.32; Si -1.73 -2.88 -0.87"}, "path": {"about": "These hops can be repeated without end, with any steps between forms that differ by under 0.35 Å, which are taken to have no barrier and aren't listed. Energies here are r²SCAN's with the quicker settings, which can be 0.1 eV or more off, over form A, which is the lowest. A form with no energy wasn't fully relaxed in DFT, and its shape may be a learned potential's. A is in none of these hops, so the barrier includes their forms' height over it, and reaching them from A may cost more.", "forms": {"A": {"energy, eV": 0.0, "form": "The guest lies 1.09 Å from the nearest site, which is one of Si. Site with no atom of its own within 0.7 Å: Si (1.1 Å from the guest). An atom of Si (2.0 Å from the guest) lies off the sites, or shares one.", "guest's nearest atoms' distances, Å": {"Nb": [1.88], "Si": [1.97, 2.22, 2.23]}}, "B": {"energy, eV": 0.08, "form": "The guest lies 1.34 Å from the nearest site, which is one of Si.", "guest's nearest atoms' distances, Å": {"Nb": [1.85, 2.17], "Si": [1.99]}}}, "hops": [{"from": "B", "to": "B", "in which": "the guest moves 1.12 Å", "top, eV": 0.11}, {"from": "B", "to": "B", "in which": "the guest moves 1.15 Å", "top, eV": 0.13}]}, "notes_on_the_results": {"doubts": ["With zero-point energies the barrier is under 2 kT at 400 °C, so the diffusivities are only rough."]}, "run_times": ["a perfect crystal, relaxed in r²SCAN in VASP, 4 runs (1 to 9 atoms): 56 to 686 s each on 32 vCPUs (AMD EPYC, Intel Xeon).", "a perfect crystal, relaxed in PBEsol in VASP, 3 runs (1 to 9 atoms): 35 to 513 s each on 32 vCPUs (AMD EPYC).", "a perfect crystal, relaxed in RPBE in VASP, 3 runs (1 to 9 atoms): 33 to 371 s each on 32 vCPUs (AMD EPYC, Intel Xeon).", "a perfect crystal, relaxed in r²SCAN+rVV10 in VASP, 3 runs (1 to 9 atoms): 77 to 641 s each on 32 vCPUs (AMD EPYC).", "a reference gas, relaxed in r²SCAN in VASP, with its vibrations (1 atoms): 48 s on 16 vCPUs (AMD EPYC).", "a reference gas, relaxed in PBEsol in VASP, with its vibrations (1 atoms): 33 s on 16 vCPUs (AMD EPYC).", "a reference gas, relaxed in RPBE in VASP, with its vibrations (1 atoms): 43 s on 16 vCPUs (AMD EPYC).", "a reference gas, relaxed in r²SCAN+rVV10 in VASP, with its vibrations (1 atoms): 65 s on 16 vCPUs (AMD EPYC).", "single points in r²SCAN and r²SCAN+rVV10 in VASP, with Bader charges by critic2, and r²SCAN's levels on the fine mesh, 9 runs (162 to 163 atoms): 4,396 to 12,958 s each on 32 vCPUs (AMD EPYC, Intel Xeon).", "a PBEsol single point in VASP, on the coarse mesh, 9 runs (162 to 163 atoms): 933 to 1,596 s each on 16 vCPUs (AMD EPYC, Intel Xeon).", "a RPBE single point in VASP, on the coarse mesh, 9 runs (162 to 163 atoms): 1,096 to 2,944 s each on 16 vCPUs (AMD EPYC, Intel Xeon).", "a search for forms and paths with the learned potential PET-MAD-S 1.6, which only proposes structures (163 atoms): 2,056 s on 8 vCPUs (AMD EPYC).", "a search for forms and paths with the learned potential PET-OMAD-S 1.0, which only proposes structures (163 atoms): 985 s on 8 vCPUs (AMD EPYC).", "the choice of the next runs, with any further paths from the learned potential PET-MAD-S 1.6, 10 runs: 1 to 477 s each on 4 vCPUs (AMD EPYC, Intel Xeon).", "a r²SCAN single point in VASP, to screen a proposed structure, 38 runs (163 atoms): 867 to 3,550 s each on 16 vCPUs (AMD EPYC, Intel Xeon).", "a r²SCAN relaxation in VASP, with the guest's force constants, 6 runs (163 atoms): 3,452 to 8,943 s each on 32 vCPUs (AMD EPYC, Intel Xeon).", "a r²SCAN search for a saddle in VASP, with the guest's force constants and a descent to its ends, 7 runs (163 atoms): 3,475 to 14,697 s each on 32 vCPUs (AMD EPYC, Intel Xeon).", "a r²SCAN search for a saddle in VASP, from an elastic band, with the guest's force constants and a descent to its ends, 2 runs (163 atoms): 22,093 to 45,984 s each on 32 vCPUs (AMD EPYC).", "PBEsol single points in VASP, with and without spin, 2 runs (163 atoms): 3,174 to 4,697 s each on 16 vCPUs (Intel Xeon)."]}